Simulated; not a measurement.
{"material": "Imm2 SrSi₆N₈(010) on Pbca HfO₂(010)", "family": "junctions of semiconductors and insulators", "design": {"substrate": "HfO2 Pbca", "film": "SrSi6N8", "fit": 1}, "method": "One abrupt interface between two stoichiometric slabs in vacuum, at 0 K, with the film strained to the substrate. Indices are on the axes of each space group's standard setting. Each crystal was relaxed beforehand in r²SCAN+rVV10 in VASP. The learned potential PET-MAD ranked its faces and endings, and with D3 chose the arrangement, and but for magnetic metals and some other magnets set the film's thinning and inner displacements and each slab's far face, which DFT holds as they are. r²SCAN+rVV10 in our DFT code (PAW, 480 eV, dipole correction) relaxed up to 6 Å on each side of the interface, and the same atoms of each slab alone, for up to three pairs of endings. The values are those of the pair with the highest work of separation less the cost of its two cuts, which is the potential's less what the bare slabs gain in DFT. Band edges are those of the unstrained bulk crystals in HSE06, plus any spin–orbit shift from r²SCAN in VASP, lined up by the atoms' potentials in each slab's middle, and followed to the interface along any field there.", "check_against_measurements": {"summary": "The valence offsets were compared with published measurements on 103 pairs, whatever face was measured, and the conduction offsets on 40, many of them derived from measured gaps. They were 0.91 and 0.93 eV off (root mean square). Half of the valence offsets were within 0.38 eV, but 19 missed by over 1 eV, and the worst by 3.9 eV. Sorted afterwards, those with a face that is said to be made neutral by a partly filled plane, or with a warning of a field, did no better than predicting no change, and those with a gap of over 6 eV were about 1.2 eV off. The work and the dipole are unchecked. About a fifth of the library was added after this comparison: most of its magnets, ordered alloys and semimetals, every crystal of over 24 atoms, and those with Pr, Nd or a noble gas.", "properties": {"valence offset": {"bar": "missed, with a mean error in a change of 0.92 eV, against a bar of 0.35 and 1.76 for predicting no change", "least_change_taken_as_resolved": "0.95 eV"}, "conduction offset": {"bar": "missed, with a mean error in a change of 0.70 eV, against a bar of 0.35 and 1.42 for predicting no change", "least_change_taken_as_resolved": "0.95 eV"}}}, "known_limit": "Our DFT code often warns that a k-mesh, which is shifted off Γ, lacks the crystal's symmetry. For 107 bulk crystals with that warning, the HSE06 gaps were within 0.1 eV of VASP's. Its effect on the slabs is untested.", "warnings": ["Nothing tests how far the two crystals would react in time, or whether this interface could be grown. Other faces, endings or oxygen contents can give very different values."], "caution": "Some of these results are doubtful; see the notes after them.", "substrate": {"formula": "HfO2", "space_group": "Pbca", "lattice_lengths_A": [5.037, 9.968, 5.214], "face": "(010)", "cells_in_the_ending": 1, "outer_planes_before_relaxing": "O₂, Hf₂ at 0.9 Å, O₂ at 1.8 Å, O₂ at 2.3 Å", "on_the_relaxed_bare_face": "each element's outermost atom lies at a depth of 0.0 Å for O and 1.0 Å for Hf", "hse06_gap_eV": 6.01, "r2scan_rvv10_gap_without_spin_orbit_coupling_eV": 4.88, "spin_orbit_coupling_included": true, "bare_ionisation_energy_eV": 8.65, "bare_electron_affinity_eV": 2.64}, "film": {"formula": "SrSi6N8", "space_group": "Imm2", "lattice_lengths_A": [7.863, 9.268, 4.807], "face": "(010)", "cells_in_the_ending": 1, "outer_planes_before_relaxing": "N₃, Si₂ at 0.3 Å, Si at 0.7 Å, SrN₂ at 1.8 Å", "on_the_relaxed_bare_face": "each element's outermost atom lies at a depth of 0.0 Å for N, 0.2 Å for Si and 1.6 Å for Sr", "note": "The lattice lengths are the unstrained crystal's, and the bare levels the strained film's.", "hse06_gap_eV": 4.44, "r2scan_rvv10_gap_without_spin_orbit_coupling_eV": 3.67, "spin_orbit_coupling_included": true, "bare_ionisation_energy_eV": 7.41, "bare_electron_affinity_eV": 2.97}, "fit": "2 cells of SrSi₆N₈(010) on 3 of HfO₂(010), with [001] along [100], in 78.8 Å² and 264 atoms; the film is strained by +4.8% and −0.5% in the plane and −0.7% along its normal", "values": {"valence_offset_eV": 1.87, "conduction_offset_eV": 0.3, "work_of_separation_J_per_m2": 2.07, "shortest_distance_across_A": 1.65, "interface_dipole_eV": 0.63, "alignment": "staggered (type II), with the lower conduction edge in HfO₂ and the higher valence edge in SrSi₆N₈"}, "standard_errors": {}, "definitions": {"valence_offset_eV": "The film's valence edge less the substrate's.", "conduction_offset_eV": "The film's conduction edge less the substrate's.", "work_of_separation_J_per_m2": "The energy to part the interface into two relaxed slabs, with the film still strained.", "shortest_distance_across_A": "The shortest distance between an atom of the substrate and one of the film.", "interface_dipole_eV": "How far joining raises the film's levels against the substrate's, from where a common vacuum level puts them."}, "search": ["the learned potential PET-MAD, with D3's dispersion, relaxed 32 placings, and has a work of separation of 2.56 J/m² for this one", "HfO₂ ends, before relaxing and in one cell of its face, in O₂, Hf₂ at 0.9 Å, O₂ at 1.8 Å, O₂ at 2.3 Å", "SrSi₆N₈ ends, before relaxing and in one cell of its face, in N₃, Si₂ at 0.3 Å, Si at 0.7 Å, SrN₂ at 1.8 Å"], "other_endings": [], "bonding": "shortest distance across 1.65 Å (Si–O, the film's atom first); contacts within 1.17 times their covalent radii and 0.7 Å of both atoms' shortest: Si–O 6.3 per nm² at 1.65–1.69 Å, N–Hf 6.3 per nm² at 2.15–2.47 Å, Sr–Hf 1.3 per nm² at 4.22 Å", "structure": {"cell_A": [[5.037, 0.0, 0.0], [0.0, 15.641, 0.0], [0.0, 0.0, 51.2]], "symbols": "O O Hf Hf O O O O Hf Hf O O O O Hf Hf O O O O Hf Hf O O O O Hf Hf O O O O Hf Hf O O O O Hf Hf O O O O Hf Hf O O O O Hf Hf O O O O Hf Hf O O O O Hf Hf O O O O Hf Hf O O O O Hf Hf O O O O Hf Hf O O O O Hf Hf O O O O Hf Hf O O O O Hf Hf O O O O Hf Hf O O O O Hf Hf O O O O Hf Hf O O O O Hf Hf O O O O Hf Hf O O O O Hf Hf O O O O Hf Hf O O N N N Si Si Si Sr N N Si Si Si N N N N N N Si Si Si Sr N N Si Si Si N N N N N N Si Si Si Sr N N Si Si Si N N N N N N Si Si Si Sr N N Si Si Si N N N N N N Si Si Si Sr N N Si Si Si N N N N N N Si Si Si Sr N N Si Si Si N N N N N N Si Si Si Sr N N Si Si Si N N N N N N Si Si Si Sr N N Si Si Si N N N", "substrate_atoms": 144, "positions_from_the_learned_potential_A": [[4.57, 4.41, 6.82], [2.06, 3.42, 6.82], [3.69, 2.94, 7.83], [1.17, 4.88, 7.83], [2.49, 1.2, 8.64], [5.0, 1.41, 8.64], [2.56, 3.92, 9.25], [0.04, 3.9, 9.25], [1.27, 2.38, 10.09], [3.79, 0.23, 10.09], [0.63, 0.66, 11.03], [3.15, 1.95, 11.03], [3.17, 4.57, 11.84], [0.65, 3.25, 11.84], [3.81, 2.79, 12.78], [1.29, 5.03, 12.78], [5.02, 1.24, 13.7], [2.51, 1.36, 13.7], [0.01, 3.97, 14.17], [2.53, 3.85, 14.17], [1.23, 2.42, 15.08], [3.75, 0.18, 15.08], [1.86, 0.64, 16.02], [4.37, 1.96, 16.02], [4.37, 4.57, 16.83], [1.86, 3.25, 16.83], [3.75, 2.79, 17.77], [1.23, 5.03, 17.77], [2.53, 1.24, 18.68], [0.01, 1.36, 18.68], [2.51, 3.97, 19.15], [5.02, 3.85, 19.15], [1.29, 2.42, 20.07], [3.81, 0.18, 20.07], [0.68, 0.59, 20.98], [3.14, 1.9, 21.1], [3.15, 4.55, 21.82], [0.67, 3.28, 21.82], [3.76, 2.78, 22.84], [1.36, 5.1, 22.71], [4.99, 1.14, 23.46], [2.38, 1.26, 23.82], [5.04, 4.12, 23.91], [2.44, 3.91, 24.17], [1.05, 2.5, 24.92], [3.81, 0.36, 25.09], [0.65, 0.41, 26.11], [4.11, 2.39, 25.14], [4.57, 9.62, 6.82], [2.06, 8.63, 6.82], [3.69, 8.16, 7.83], [1.17, 10.09, 7.83], [2.49, 6.41, 8.64], [5.0, 6.62, 8.64], [2.56, 9.13, 9.25], [0.04, 9.11, 9.25], [1.27, 7.59, 10.09], [3.79, 5.45, 10.09], [0.63, 5.87, 11.03], [3.15, 7.16, 11.03], [3.17, 9.79, 11.84], [0.65, 8.46, 11.84], [3.81, 8.0, 12.78], [1.29, 10.24, 12.78], [5.02, 6.46, 13.7], [2.51, 6.58, 13.7], [0.01, 9.19, 14.17], [2.53, 9.06, 14.17], [1.23, 7.64, 15.08], [3.75, 5.4, 15.08], [1.86, 5.86, 16.02], [4.37, 7.18, 16.02], [4.37, 9.78, 16.83], [1.86, 8.47, 16.83], [3.75, 8.0, 17.77], [1.23, 10.24, 17.77], [2.53, 6.46, 18.68], [0.01, 6.58, 18.68], [2.51, 9.19, 19.15], [5.02, 9.06, 19.15], [1.29, 7.64, 20.07], [3.81, 5.4, 20.07], [0.57, 5.93, 21.05], [3.05, 7.1, 21.2], [3.19, 9.75, 21.85], [0.62, 8.49, 21.84], [3.87, 7.93, 22.83], [1.35, 10.21, 22.68], [0.13, 6.6, 23.79], [2.64, 6.51, 24.14], [0.13, 9.23, 24.23], [2.6, 9.07, 24.15], [1.29, 7.71, 25.16], [3.87, 5.16, 25.22], [0.72, 5.18, 26.19], [4.64, 7.48, 26.28], [4.57, 14.84, 6.82], [2.06, 13.84, 6.82], [3.69, 13.37, 7.83], [1.17, 15.3, 7.83], [2.49, 11.62, 8.64], [5.0, 11.84, 8.64], [2.56, 14.35, 9.25], [0.04, 14.33, 9.25], [1.27, 12.8, 10.09], [3.79, 10.66, 10.09], [0.63, 11.08, 11.03], [3.15, 12.38, 11.03], [3.17, 15.0, 11.84], [0.65, 13.68, 11.84], [3.81, 13.22, 12.78], [1.29, 15.46, 12.78], [5.02, 11.67, 13.7], [2.51, 11.79, 13.7], [0.01, 14.4, 14.17], [2.53, 14.28, 14.17], [1.23, 12.85, 15.08], [3.75, 10.61, 15.08], [1.86, 11.07, 16.02], [4.37, 12.39, 16.02], [4.37, 15.0, 16.83], [1.86, 13.68, 16.83], [3.75, 13.22, 17.77], [1.23, 15.46, 17.77], [2.53, 11.67, 18.68], [0.01, 11.79, 18.68], [2.51, 14.4, 19.15], [5.02, 14.28, 19.15], [1.29, 12.85, 20.07], [3.81, 10.61, 20.07], [0.65, 11.08, 21.04], [3.16, 12.36, 21.05], [3.16, 14.96, 21.88], [0.64, 13.62, 21.87], [3.79, 13.25, 22.74], [1.28, 15.43, 22.71], [0.03, 11.7, 23.73], [2.55, 11.8, 23.69], [5.0, 14.36, 24.18], [2.52, 14.28, 24.39], [1.18, 12.87, 24.95], [3.82, 10.61, 24.97], [1.98, 11.18, 25.97], [4.36, 12.36, 26.18], [0.58, 5.22, 44.38], [0.58, 0.36, 44.38], [3.1, 6.71, 44.37], [2.15, 5.32, 43.95], [2.15, 0.27, 43.94], [4.84, 6.7, 43.94], [4.97, 2.8, 42.82], [2.78, 1.19, 42.73], [2.79, 4.4, 42.73], [4.9, 6.7, 41.55], [2.44, 0.47, 41.21], [2.44, 5.11, 41.21], [3.19, 6.7, 41.0], [0.7, 0.29, 40.9], [0.7, 5.29, 40.9], [3.22, 1.38, 39.95], [3.22, 4.2, 39.95], [0.71, 2.79, 39.86], [4.97, 1.22, 39.62], [4.97, 4.36, 39.62], [2.4, 2.79, 39.31], [2.4, 6.7, 38.13], [0.25, 5.03, 38.13], [0.25, 0.55, 38.13], [2.4, 2.79, 36.95], [4.96, 4.37, 36.64], [4.96, 1.21, 36.64], [0.7, 2.79, 36.4], [3.21, 4.2, 36.31], [3.21, 1.38, 36.31], [0.69, 5.29, 35.35], [0.7, 0.29, 35.36], [3.22, 6.7, 35.26], [2.44, 5.12, 35.03], [2.45, 0.46, 35.03], [4.91, 6.7, 34.71], [4.91, 2.79, 33.53], [2.77, 1.12, 33.53], [2.77, 4.46, 33.53], [4.91, 6.7, 32.35], [2.48, 0.46, 32.05], [2.48, 5.13, 32.04], [3.21, 6.72, 31.8], [0.73, 0.28, 31.74], [0.73, 5.31, 31.7], [3.3, 1.34, 30.73], [3.3, 4.19, 30.77], [0.8, 2.76, 30.67], [0.04, 1.2, 30.45], [0.01, 4.33, 30.45], [2.5, 2.79, 30.09], [2.11, 6.76, 29.19], [0.5, 4.91, 28.97], [0.47, 0.48, 28.98], [2.72, 2.71, 27.72], [0.18, 4.29, 27.48], [0.12, 1.17, 27.51], [1.01, 2.72, 27.14], [3.52, 4.16, 27.08], [3.43, 1.15, 27.23], [0.58, 13.04, 44.38], [0.58, 8.18, 44.38], [3.1, 14.53, 44.37], [2.15, 13.14, 43.95], [2.15, 8.09, 43.94], [4.84, 14.53, 43.94], [4.97, 10.62, 42.82], [2.78, 9.01, 42.73], [2.79, 12.22, 42.73], [4.9, 14.52, 41.55], [2.44, 8.29, 41.21], [2.44, 12.93, 41.21], [3.19, 14.52, 41.0], [0.7, 8.11, 40.9], [0.7, 13.11, 40.9], [3.22, 9.2, 39.95], [3.22, 12.02, 39.95], [0.71, 10.61, 39.86], [4.97, 9.04, 39.62], [4.97, 12.18, 39.62], [2.4, 10.61, 39.31], [2.4, 14.53, 38.13], [0.25, 12.85, 38.13], [0.25, 8.37, 38.13], [2.4, 10.61, 36.95], [4.96, 12.19, 36.64], [4.96, 9.03, 36.64], [0.7, 10.61, 36.4], [3.21, 12.02, 36.31], [3.21, 9.2, 36.31], [0.69, 13.11, 35.35], [0.7, 8.11, 35.36], [3.22, 14.52, 35.26], [2.44, 12.94, 35.03], [2.45, 8.28, 35.03], [4.91, 14.52, 34.71], [4.91, 10.62, 33.53], [2.77, 8.94, 33.53], [2.77, 12.28, 33.53], [4.91, 14.52, 32.35], [2.41, 8.3, 32.04], [2.43, 12.96, 32.05], [3.23, 14.52, 31.8], [0.67, 8.12, 31.64], [0.69, 13.1, 31.63], [3.12, 9.27, 30.77], [3.19, 12.0, 30.84], [0.64, 10.57, 30.44], [4.82, 8.99, 30.37], [4.89, 12.17, 30.39], [2.37, 10.68, 30.12], [2.77, 14.79, 29.06], [4.91, 12.75, 28.8], [4.74, 8.09, 28.95], [1.68, 10.15, 27.24], [4.22, 11.67, 27.75], [4.16, 8.53, 27.45], [4.94, 10.11, 27.11], [2.66, 10.98, 28.4], [2.43, 8.63, 26.96]], "relaxed_positions_A": [[4.57, 4.41, 6.82], [2.06, 3.42, 6.82], [3.69, 2.94, 7.83], [1.17, 4.88, 7.83], [2.49, 1.2, 8.64], [5.0, 1.41, 8.64], [2.56, 3.92, 9.25], [0.04, 3.9, 9.25], [1.27, 2.38, 10.09], [3.79, 0.23, 10.09], [0.63, 0.66, 11.03], [3.15, 1.95, 11.03], [3.17, 4.57, 11.84], [0.65, 3.25, 11.84], [3.81, 2.79, 12.78], [1.29, 5.03, 12.78], [5.02, 1.24, 13.7], [2.51, 1.36, 13.7], [0.01, 3.97, 14.17], [2.53, 3.85, 14.17], [1.23, 2.42, 15.08], [3.75, 0.18, 15.08], [1.86, 0.64, 16.02], [4.37, 1.96, 16.02], [4.37, 4.57, 16.83], [1.86, 3.25, 16.83], [3.75, 2.79, 17.77], [1.23, 5.03, 17.77], [2.53, 1.24, 18.68], [0.01, 1.36, 18.68], [2.51, 3.97, 19.15], [5.02, 3.85, 19.15], [1.29, 2.42, 20.07], [3.81, 0.18, 20.07], [0.7, 0.59, 20.93], [3.16, 1.93, 21.05], [3.17, 4.57, 21.81], [0.7, 3.27, 21.8], [3.74, 2.75, 22.85], [1.35, 5.1, 22.71], [4.98, 1.14, 23.41], [2.36, 1.25, 23.78], [5.01, 4.12, 23.89], [2.41, 3.9, 24.15], [1.0, 2.45, 24.89], [3.75, 0.3, 25.11], [0.62, 0.53, 26.04], [4.07, 2.39, 25.09], [4.57, 9.62, 6.82], [2.06, 8.63, 6.82], [3.69, 8.16, 7.83], [1.17, 10.09, 7.83], [2.49, 6.41, 8.64], [5.0, 6.62, 8.64], [2.56, 9.13, 9.25], [0.04, 9.11, 9.25], [1.27, 7.59, 10.09], [3.79, 5.45, 10.09], [0.63, 5.87, 11.03], [3.15, 7.16, 11.03], [3.17, 9.79, 11.84], [0.65, 8.46, 11.84], [3.81, 8.0, 12.78], [1.29, 10.24, 12.78], [5.02, 6.46, 13.7], [2.51, 6.58, 13.7], [0.01, 9.19, 14.17], [2.53, 9.06, 14.17], [1.23, 7.64, 15.08], [3.75, 5.4, 15.08], [1.86, 5.86, 16.02], [4.37, 7.18, 16.02], [4.37, 9.78, 16.83], [1.86, 8.47, 16.83], [3.75, 8.0, 17.77], [1.23, 10.24, 17.77], [2.53, 6.46, 18.68], [0.01, 6.58, 18.68], [2.51, 9.19, 19.15], [5.02, 9.06, 19.15], [1.29, 7.64, 20.07], [3.81, 5.4, 20.07], [0.6, 5.9, 21.0], [3.09, 7.12, 21.13], [3.22, 9.76, 21.82], [0.65, 8.48, 21.82], [3.88, 7.96, 22.8], [1.36, 10.26, 22.73], [0.11, 6.58, 23.75], [2.61, 6.48, 24.07], [0.14, 9.21, 24.19], [2.62, 9.02, 24.12], [1.28, 7.7, 25.13], [3.85, 5.17, 25.15], [0.69, 5.25, 26.17], [4.57, 7.49, 26.2], [4.57, 14.84, 6.82], [2.06, 13.84, 6.82], [3.69, 13.37, 7.83], [1.17, 15.3, 7.83], [2.49, 11.62, 8.64], [5.0, 11.84, 8.64], [2.56, 14.35, 9.25], [0.04, 14.33, 9.25], [1.27, 12.8, 10.09], [3.79, 10.66, 10.09], [0.63, 11.08, 11.03], [3.15, 12.38, 11.03], [3.17, 15.0, 11.84], [0.65, 13.68, 11.84], [3.81, 13.22, 12.78], [1.29, 15.46, 12.78], [5.02, 11.67, 13.7], [2.51, 11.79, 13.7], [0.01, 14.4, 14.17], [2.53, 14.28, 14.17], [1.23, 12.85, 15.08], [3.75, 10.61, 15.08], [1.86, 11.07, 16.02], [4.37, 12.39, 16.02], [4.37, 15.0, 16.83], [1.86, 13.68, 16.83], [3.75, 13.22, 17.77], [1.23, 15.46, 17.77], [2.53, 11.67, 18.68], [0.01, 11.79, 18.68], [2.51, 14.4, 19.15], [5.02, 14.28, 19.15], [1.29, 12.85, 20.07], [3.81, 10.61, 20.07], [0.68, 11.06, 21.0], [3.18, 12.37, 21.01], [3.18, 14.96, 21.81], [0.64, 13.64, 21.81], [3.82, 13.25, 22.75], [1.28, 15.41, 22.71], [0.06, 11.71, 23.68], [2.58, 11.8, 23.65], [5.04, 14.37, 24.19], [2.55, 14.3, 24.17], [1.32, 13.0, 25.06], [3.86, 10.66, 24.92], [1.94, 11.04, 25.85], [4.3, 12.31, 26.14], [0.49, 5.18, 44.34], [0.5, 0.32, 44.34], [3.02, 6.66, 44.33], [2.07, 5.28, 43.91], [2.07, 0.22, 43.9], [4.76, 6.66, 43.9], [4.89, 2.75, 42.79], [2.7, 1.15, 42.69], [2.7, 4.36, 42.69], [4.82, 6.66, 41.52], [2.36, 0.43, 41.17], [2.36, 5.06, 41.17], [3.11, 6.66, 40.97], [0.61, 0.25, 40.87], [0.61, 5.24, 40.87], [3.14, 1.34, 39.91], [3.14, 4.15, 39.91], [0.62, 2.74, 39.82], [4.89, 1.17, 39.59], [4.89, 4.32, 39.58], [2.31, 2.75, 39.28], [2.31, 6.66, 38.09], [0.17, 4.99, 38.09], [0.17, 0.51, 38.09], [2.31, 2.75, 36.91], [4.88, 4.32, 36.6], [4.88, 1.17, 36.6], [0.62, 2.75, 36.37], [3.13, 4.16, 36.27], [3.13, 1.33, 36.27], [0.61, 5.24, 35.32], [0.61, 0.25, 35.32], [3.14, 6.66, 35.22], [2.36, 5.08, 34.99], [2.36, 0.41, 34.99], [4.83, 6.66, 34.68], [4.83, 2.75, 33.49], [2.69, 1.08, 33.49], [2.69, 4.42, 33.49], [4.83, 6.66, 32.31], [2.41, 0.41, 31.99], [2.41, 5.09, 32.0], [3.13, 6.68, 31.78], [0.65, 0.23, 31.7], [0.66, 5.26, 31.69], [3.24, 1.32, 30.7], [3.23, 4.16, 30.75], [0.73, 2.73, 30.64], [-0.04, 1.16, 30.4], [-0.06, 4.3, 30.42], [2.43, 2.75, 30.06], [2.07, 6.74, 29.1], [0.45, 4.9, 28.96], [0.44, 0.5, 28.92], [2.68, 2.77, 27.68], [0.14, 4.35, 27.45], [0.08, 1.22, 27.47], [0.97, 2.78, 27.11], [3.48, 4.22, 27.05], [3.39, 1.24, 27.21], [0.49, 13.0, 44.34], [0.5, 8.14, 44.34], [3.02, 14.48, 44.33], [2.07, 13.1, 43.91], [2.07, 8.04, 43.9], [4.76, 14.48, 43.9], [4.89, 10.57, 42.79], [2.7, 8.97, 42.69], [2.7, 12.18, 42.69], [4.82, 14.48, 41.52], [2.36, 8.25, 41.17], [2.36, 12.88, 41.17], [3.11, 14.48, 40.97], [0.61, 8.07, 40.87], [0.61, 13.07, 40.87], [3.14, 9.16, 39.91], [3.14, 11.97, 39.91], [0.62, 10.57, 39.82], [4.89, 9.0, 39.59], [4.89, 12.14, 39.58], [2.31, 10.57, 39.28], [2.31, 14.48, 38.09], [0.17, 12.81, 38.09], [0.17, 8.33, 38.09], [2.31, 10.57, 36.91], [4.88, 12.14, 36.6], [4.88, 8.99, 36.6], [0.62, 10.57, 36.37], [3.13, 11.98, 36.27], [3.13, 9.15, 36.27], [0.61, 13.06, 35.32], [0.61, 8.07, 35.32], [3.14, 14.48, 35.22], [2.36, 12.9, 34.99], [2.36, 8.23, 34.99], [4.83, 14.48, 34.68], [4.83, 10.57, 33.49], [2.69, 8.9, 33.49], [2.69, 12.24, 33.49], [4.83, 14.48, 32.31], [2.32, 8.26, 32.0], [2.34, 12.91, 32.0], [3.15, 14.47, 31.77], [0.58, 8.07, 31.6], [0.59, 13.04, 31.62], [3.03, 9.19, 30.71], [3.11, 11.92, 30.83], [0.56, 10.51, 30.41], [4.74, 8.93, 30.32], [4.8, 12.12, 30.36], [2.28, 10.63, 30.06], [2.62, 14.67, 28.71], [4.79, 12.7, 28.79], [4.67, 8.02, 28.91], [1.61, 10.11, 27.17], [4.12, 11.66, 27.69], [4.09, 8.51, 27.41], [4.86, 10.08, 27.1], [2.57, 10.92, 28.35], [2.33, 8.54, 26.97]], "largest_force_eV_per_A": 0.136}, "notes_on_the_results": {"warnings": ["The joined cell has rearranged, moving an atom of O in HfO₂ by 1.3 Å and an atom of N in SrSi₆N₈ by 1.8 Å, and another search could end elsewhere.", "Alone, the slab of SrSi₆N₈ has rearranged, moving an atom of N by 2.2 Å, much as in the joined cell. Its bare levels are that slab's, and the work is measured against it."]}, "run_times": ["structure search with the learned potential PET-MAD and D3 (264 atoms): 918 s on 16 vCPUs (AMD EPYC).", "r²SCAN+rVV10 potentials and edges of a bulk crystal in our DFT code, 2 runs (15 to 24 atoms): 12 to 15 s each on 16 vCPUs (Intel Xeon).", "HSE06 band edges of a bulk crystal in our DFT code (24 atoms): 25 s on 60 vCPUs (AMD EPYC).", "HSE06 band edges of a bulk crystal in our DFT code (15 atoms): 12 s on 16 vCPUs (AMD EPYC).", "r²SCAN+rVV10 relaxation of a slab in our DFT code, 4 runs (120 to 264 atoms): 198 to 3,803 s each on 16 vCPUs (AMD EPYC, Intel Xeon).", "r²SCAN+rVV10 single point of a slab in our DFT code, 3 runs (120 to 264 atoms): 34 to 369 s each on 16 vCPUs (AMD EPYC)."]}